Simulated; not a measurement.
{"material": "amorphous Al₄₁Si₄₁Ta₁₈ oxynitride with 38% N", "family": "silicate, aluminate and oxynitride glasses", "design": {"Al": 41, "Mg": 0, "Sr": 0, "La": 0, "Y": 0, "Sc": 0, "Ta": 18, "Ti": 0, "nitrogen": 38}, "nominal_atomic_percent": {"Al": 15.87, "Si": 15.87, "Ta": 6.97, "O": 38.01, "N": 23.29}, "method": "One small cell of this glass, which a learned potential quenched from the melt. r²SCAN in the DFT code relaxed the atoms without spin, in a cell whose volume the potential had set, and HSE06 was run on the result. A gap lies between a cell's highest filled and lowest empty levels at Γ, so tail and defect states count. The formation energy is from the elements' crystals and O₂ and N₂ molecules, with no correction. The quench is many orders of magnitude faster than any real melt's, and the glass has no hydrogen or pores, so a deposited film may be denser or lighter. This composition may crystallise, unmix or lose nitrogen when it is really melted.", "check_against_measurements": "None of these values has been checked against measurements.", "atoms_in_the_cell": {"Al": 13, "N": 19, "O": 32, "Si": 13, "Ta": 6}, "shows_crystalline_order": false, "formation_energy_ev_per_atom": -2.201, "r2scan_gap_ev": 2.944, "hse06_gap_ev": 3.813, "relaxation": {"converged": true, "steps": 9, "energy_change_ev": -0.304, "largest_force_left_ev_per_angstrom": 0.04}, "structure_from_the_learned_potential": {"cubic_cell_side_angstrom": 10.138, "positions_angstrom": {"Al": [[4.281, 4.642, 3.703], [2.603, 5.011, 1.017], [3.579, 10.082, 3.319], [7.865, 9.141, 2.176], [1.012, 7.786, 8.714], [3.277, 2.239, 1.998], [0.459, 2.374, 6.371], [9.884, 4.314, 4.471], [7.865, 6.517, 5.703], [0.216, 4.383, 9.033], [5.289, 1.891, 4.458], [7.477, 2.257, 2.301], [6.017, 9.397, 9.409]], "N": [[3.089, 5.019, 7.115], [4.565, 3.558, 5.074], [6.334, 0.635, 5.562], [4.032, 9.622, 7.078], [6.799, 8.816, 7.844], [1.937, 1.179, 2.68], [8.509, 4.997, 1.609], [8.753, 1.842, 6.876], [8.527, 5.521, 4.368], [0.995, 4.365, 0.495], [7.264, 7.533, 2.809], [9.535, 10.127, 4.604], [5.588, 3.936, 7.868], [8.611, 3.63, 9.268], [9.33, 8.167, 9.085], [9.311, 2.47, 1.949], [8.935, 7.947, 6.23], [9.719, 9.528, 1.593], [7.694, 6.135, 7.5]], "O": [[7.604, 0.578, 2.818], [2.773, 7.162, 8.986], [6.271, 7.335, 5.318], [1.649, 1.104, 6.333], [1.61, 8.688, 0.09], [0.759, 4.203, 5.955], [3.737, 0.893, 4.917], [1.231, 8.804, 7.293], [4.889, 8.827, 3.947], [9.927, 7.022, 2.489], [0.703, 4.483, 3.062], [3.125, 9.023, 1.903], [6.566, 3.053, 0.858], [4.675, 1.423, 2.773], [3.625, 2.256, 0.273], [5.095, 6.523, 8.079], [0.539, 2.826, 8.162], [3.816, 2.232, 7.339], [3.413, 4.021, 2.321], [5.793, 1.018, 9.22], [1.55, 8.75, 3.877], [4.918, 6.165, 3.357], [2.561, 6.782, 1.362], [6.993, 2.627, 3.987], [0.707, 5.861, 8.062], [9.812, 2.507, 4.62], [6.61, 5.401, 9.866], [4.665, 8.566, 10.096], [7.427, 9.361, 0.433], [1.314, 6.722, 5.591], [3.761, 4.894, 9.797], [9.195, 0.843, 9.388]], "Si": [[4.264, 3.74, 6.713], [1.514, 5.512, 6.625], [3.672, 5.887, 8.499], [9.038, 9.52, 10.068], [3.208, 8.125, 0.409], [6.356, 5.481, 8.241], [9.116, 2.2, 8.498], [3.244, 0.857, 6.493], [5.784, 7.466, 3.715], [10.029, 4.035, 1.722], [8.475, 6.245, 2.822], [8.208, 7.792, 7.816], [7.634, 4.312, 0.327]], "Ta": [[1.138, 8.267, 2.085], [8.116, 1.279, 5.159], [0.092, 1.024, 2.925], [5.118, 2.673, 9.431], [0.48, 8.61, 5.633], [5.63, 9.128, 6.289]]}}, "structure_relaxed_by_dft": {"cubic_cell_side_angstrom": 10.138, "positions_angstrom": {"Al": [[4.284, 4.691, 3.677], [2.627, 5.056, 0.988], [3.629, 10.086, 3.288], [7.873, 9.154, 2.198], [0.996, 7.783, 8.733], [3.306, 2.271, 1.965], [0.443, 2.328, 6.353], [9.869, 4.289, 4.485], [7.846, 6.478, 5.728], [0.278, 4.335, 9.03], [5.285, 1.902, 4.463], [7.523, 2.21, 2.388], [6.0, 9.521, 9.394]], "N": [[3.078, 5.05, 7.072], [4.548, 3.584, 5.015], [6.306, 0.649, 5.589], [4.018, 9.64, 7.033], [6.784, 8.823, 7.883], [1.952, 1.236, 2.668], [8.552, 5.021, 1.592], [8.762, 1.826, 6.899], [8.504, 5.487, 4.378], [1.029, 4.381, 0.507], [7.294, 7.533, 2.821], [9.504, 10.096, 4.625], [5.513, 3.896, 7.781], [8.683, 3.59, 9.312], [9.307, 8.119, 9.131], [9.348, 2.463, 1.986], [8.904, 7.919, 6.272], [9.711, 9.501, 1.608], [7.679, 6.099, 7.545]], "O": [[7.566, 0.549, 2.892], [2.766, 7.188, 8.94], [6.253, 7.301, 5.333], [1.577, 1.005, 6.231], [1.602, 8.719, 0.087], [0.748, 4.179, 5.962], [3.711, 0.894, 4.855], [1.136, 8.818, 7.313], [4.942, 8.858, 3.913], [9.953, 6.991, 2.544], [0.71, 4.474, 3.09], [3.109, 9.057, 1.899], [6.668, 3.013, 0.985], [4.698, 1.456, 2.748], [3.746, 2.348, 0.251], [5.112, 6.5, 8.103], [0.581, 2.777, 8.155], [3.639, 2.253, 7.181], [3.431, 4.065, 2.289], [5.872, 1.183, 9.197], [1.509, 8.789, 3.848], [4.92, 6.208, 3.319], [2.582, 6.818, 1.338], [7.014, 2.637, 4.04], [0.7, 5.829, 8.052], [9.817, 2.479, 4.599], [6.46, 5.033, 9.817], [4.648, 8.664, 10.078], [7.418, 9.422, 0.441], [1.288, 6.724, 5.572], [3.759, 4.927, 9.767], [9.245, 0.818, 9.408]], "Si": [[4.193, 3.716, 6.653], [1.49, 5.508, 6.603], [3.656, 5.906, 8.467], [9.04, 9.507, 10.085], [3.196, 8.196, 0.414], [6.309, 5.396, 8.186], [9.168, 2.16, 8.509], [3.182, 0.849, 6.415], [5.811, 7.485, 3.729], [10.078, 4.035, 1.737], [8.475, 6.238, 2.849], [8.174, 7.781, 7.857], [7.711, 4.247, 0.369]], "Ta": [[1.117, 8.257, 2.102], [8.099, 1.242, 5.193], [0.129, 1.048, 2.977], [5.289, 2.868, 9.56], [0.412, 8.591, 5.657], [5.633, 9.138, 6.306]]}}, "run_times": ["a learned potential's quench at 7 K/ps in LAMMPS, 4 melts to a run, 4 runs (398 to 403 atoms): 4,607 to 5,940 s each on 4 vCPUs (AMD EPYC).", "a learned potential's quench of 6 small cells in LAMMPS (83 atoms): 206 s on 4 vCPUs (AMD EPYC).", "r²SCAN relaxation, 6 runs (80 to 83 atoms): 42 to 89 s each on 16 vCPUs (Intel Xeon).", "r²SCAN single point, 6 runs (80 to 83 atoms): 9 to 13 s each on 16 vCPUs (Intel Xeon).", "HSE06 single point, 6 runs (80 to 83 atoms): 20 to 29 s each on 16 vCPUs (Intel Xeon)."]}